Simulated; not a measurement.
{"formula": "Fr2TlRhF6", "space_group": "Fm-3m", "property": "relaxed structure and formation energy", "method": {"name": "r²SCAN", "program": "our DFT code", "known_error": "On oxides and halides in our tests, it missed measured formation enthalpies by 0.07 eV per atom and volumes by 1% on average."}, "notes": ["A learned potential took the relaxation's first steps, and DFT finished it. No distortion of lower symmetry was looked for, except any that an order of spins or orbitals brings, so the crystal may be unstable against one.", "The values with spin–orbit coupling rest on a further run, with no atom moved. All the others leave it out. In our tests on six compounds, our DFT code and VASP differed by 0.01 eV per atom on average in the coupling's effect on the formation energy.", "The hull is built from a list of measured and predicted phases of these elements, in the same method. Most of those were relaxed by a learned potential and then loosely by DFT, which in a few left the potential's cell as it was.", "Our list of phases has no other structure of this formula, so none was compared.", "Nearly all the compounds of Fr from which the hull is built are copies of like elements' compounds, so a missing competing phase is likelier than usual.", "Francium has no stable isotope, so this crystal is radioactive.", "In our tests on compounds of Rh, Ir, Pd, Pt or Au with oxygen or a halogen, the gap in r²SCAN was typically 30 to 50% narrower than HSE06's, which may itself be too wide.", "With spin–orbit coupling a gap in r²SCAN is usually too narrow, so it needn't be nearer the real one than the gap without."], "structure": {"cell": {"a": 9.306}, "sites": [["Fr", "8c", 0.25, 0.25, 0.25], ["Tl", "4a", 0, 0, 0], ["Rh", "4b", 0.5, 0.5, 0.5], ["F", "24e", 0.2855, 0, 0]], "relaxed_in": "r²SCAN", "before_relaxation": {"source": "a guess, made by putting other elements into another crystal's structure, with its cell estimated from like compounds, by learned potentials and a fit to DFT's volumes", "space_group": "Fm-3m", "cell": {"a": 9.345}, "sites": [["Fr", "8c", 0.25, 0.25, 0.25], ["Tl", "4a", 0, 0, 0], ["Rh", "4b", 0.5, 0.5, 0.5], ["F", "24e", 0.2835, 0, 0]]}}, "values": {"formation_energy_eV_per_atom": -2.387, "energy_above_hull_meV_per_atom": 0, "band_gap_eV": 2.51, "gap_is_direct": false, "least_direct_gap_eV": 2.53, "density_g_per_cm3": 7.15, "volume_Å3_per_atom": 20.15, "magnetic_order": "none", "formation_energy_with_spin_orbit_eV_per_atom": -2.37, "band_gap_with_spin_orbit_eV": 2.28, "least_direct_gap_with_spin_orbit_eV": 2.3, "dimensions_of_bonding": 3, "is_polar": false, "nearest_neighbours_Å": {"Rh–F": 2.0, "Tl–F": 2.66, "Fr–F": 3.31}, "neighbours": {"Fr": "12 F at 3.31 Å [distorted FrF₁₂ cuboctahedron]", "Tl": "6 F at 2.66 Å [TlF₆ octahedron]", "Rh": "6 F at 2.00 Å [RhF₆ octahedron]", "F": "1 Rh at 2.00 Å, 1 Tl at 2.66 Å (Rh–F–Tl 180°) and 4 Fr at 3.31 Å"}, "lowest_mixture_of_other_formulas": [{"formula": "Fr3RhF6", "space_group": "C2/m", "share_of_atoms": 0.667, "formation_energy_eV_per_atom": -2.554, "structure_is_by_analogy": true}, {"formula": "Tl3RhF6", "space_group": "C2/m", "share_of_atoms": 0.333, "formation_energy_eV_per_atom": -1.935, "structure_is_by_analogy": true}], "energy_above_that_mixture_meV_per_atom": -39}, "notes_on_the_results": {"notes": ["Through its 6 F, Tl shares corners with 6 Rh. Through its 6 F, Rh shares corners with 6 Tl. That count leaves out Fr.", "The formation energy is relative to bcc Fr (a calculated form, as the solid has never been made), hcp Tl, fcc Rh and F₂ molecules.", "The relaxed crystal is itself among the listed phases, one built by analogy with a form of Cs₂TlRhF₆.", "No moments survive from a start with parallel spins.", "The band gap is indirect, from X to a point near k = (0.48, 0.48, 0.01). The least direct gap lies at a point near k = (0.48, 0.48, 0.01). Here k is in the reciprocal axes of the conventional cell."]}, "run_times": {"relaxation_and_ground_state": ["The learned potential PET-MAD, first guess at the structure, which DFT may not use (10 atoms): 17 s on 4 vCPUs (AMD EPYC).", "Our DFT code, r²SCAN single point, 3 runs (10 atoms): from 4 s (6×6×6 k-mesh) to 6 s (4×4×4 k-mesh, spin-polarised) on 4 vCPUs (AMD EPYC), summing to 14 s.", "Our DFT code, r²SCAN relaxation (10 atoms, 4×4×4 k-mesh, 5 steps): 9 s on 4 vCPUs (AMD EPYC).", "Our DFT code, r²SCAN single point with band energies, 3 runs (10 atoms, 4×4×4 k-mesh): from 5 s (bands at 33 k-points) to 5 s (bands at 22 k-points) on 4 vCPUs (AMD EPYC), summing to 15 s.", "Our DFT code, r²SCAN+SOC single point with band energies (10 atoms, 3×3×3 k-mesh, bands at 8 k-points): 49 s on 4 vCPUs (Intel Xeon).", "Our DFT code, r²SCAN+SOC single point with band energies (10 atoms, 3×3×3 k-mesh, with a search for the band edges over many further k-points): 26 s on 16 vCPUs (AMD EPYC).", "Together these used 14 vCPU-minutes."]}}